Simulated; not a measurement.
{"formula": "TaNbMn4", "space_group": "P-3m1", "property": "magnetocrystalline anisotropy and orbital moments", "method": {"name": "r²SCAN with spin–orbit coupling, in the projected form, by second variation, summed by tetrahedra, without the spins' canting", "program": "dft", "known_error": "On 20 ferromagnetic metals in our tests, given their measured structures and orders, it had the measured easy direction for 16 and the anisotropy constant within a factor of two for 10, but another order can reverse its sign. r²SCAN has no unique form for spins that can tilt. On 60 random magnets with small cells, in the DFT code but with smearing, older PAW data and coarser k-meshes, the spin–orbit part in its multicollinear form, which we trust less, differed from the projected form's by a median of 21%, and had the other sign for 6."}, "notes": ["With so heavy an element, second variation can be a third off a self-consistent result.", "The anisotropy is for 0 K, and includes the dipolar energy. We haven't tested the orbital moments against measurements.", "The remaining notes are on the crystal's structure and ground state.", "A non-collinear magnetic order, of which none was calculated, may be lower.", "r²SCAN can give a metal moments that are too large, or that the real one lacks, and can choose the wrong order."], "caution": "The crystal's structure or ground state is in some doubt; see the notes after the results.", "structure": {"cell": {"a": 5.001, "c": 8.015}, "sites": [["Ta", "2d", "1/3", "2/3", 0.0684], ["Nb", "2d", "1/3", "2/3", 0.4311], ["Mn", "1a", 0, 0, 0], ["Mn", "1b", 0, 0, 0.5], ["Mn", "6i", 0.1718, 0.8282, 0.7516]], "relaxed_in": "r²SCAN", "starting_structure": "a guess, made by putting other elements into another crystal's structure, and relaxing or resizing it with learned potentials"}, "values": {"anisotropy_constant_MJ_per_m3": 2.93, "anisotropy_energy_meV_per_magnetic_atom": 0.4, "easy_axis": "[−0.05 −0.10 1]", "hard_axis": "a", "direction_is_clear_of_the_k_point_error": true, "orbital_moments_μB": {"spins along [−0.05 −0.10 1]": {"Ta": 0.009, "Nb": -0.009, "Mn1": 0.003, "Mn2": -0.002}, "spins along [0.50 1 0.03]": {"Ta": 0.012, "Nb": -0.006, "Mn1": -0.002, "Mn2": -0.008}}}, "ground_state": {"method": "r²SCAN", "program": "dft", "energy_above_hull_meV_per_atom": 0, "magnetic_order": "antiferromagnetic"}, "notes_on_the_results": {"notes": ["In the calculated order, spins are opposed in 2/3 of the Mn3–Mn3 pairs at 2.42 Å and in all of the Mn1–Mn3 pairs at 2.49 Å. An element's sites are numbered as they come in the structure. The real crystal's pattern can be another.", "Spin–orbit coupling is added to the collinear state by second variation. In r²SCAN the spin moments within atomic spheres are Ta ±0.04, Mn1 ±2.71, Mn2 ±2.88, Mn3 ±2.89 μB.", "The easiest direction is [−0.05 −0.10 1]. Spins along [0.50 1 0.03] cost 0.397 meV per magnetic atom more, and along a, the hardest, 0.569. The barrier between the first two is K = 2.93 MJ/m³, to within about 0.11 from the k-points and how they are summed. The order has less symmetry than the crystal, and this is for the domain whose spins are reversed by the shortest step along [110] and kept by that along a.", "In meV per magnetic atom, the energy along [0.50 1 0.03] less that along [−0.05 −0.10 1] is made of +0.393 from spin–orbit coupling in second variation with smearing, +0.030 from removing the smearing and −0.027 from the dipolar fields between the atoms (without a sample's shape). Half the change in each element's spin–orbit energy is Ta +0.176, Nb +0.100, Mn +0.118. That splits what two elements cause together equally between them, and would add up to the first part if second order were exact.", "Orbital moments are means over a site's atoms, projected on orthogonalised (Löwdin) atomic orbitals, in second variation, and positive where parallel to the atom's spin.", "The dipolar part is summed over the spin density of the run without spin–orbit coupling. It leaves out each atom's field on itself, taking an atom to be all the points that lie nearest to it. With touching spheres as the atoms, it would be −0.02 meV per magnetic atom, in place of −0.03.", "In its projected form, r²SCAN sees the spin density only along the direction that is being tested, so a tilt of the spins away from that direction has no exchange field. Symmetry lets the spins cant when they lie along some of these directions. The projected form leaves out the energy of that canting, which can exceed the whole anisotropy, and reverse its sign.", "The finest k-mesh has 1,024 points. The directions' energies are summed on it by tetrahedra, which have no smearing but converge more slowly with the k-mesh. The density, the spin and orbital moments and the elements' shares have a Gaussian smearing of 0.1 eV. The PAW data and the cutoff, of 528 eV, are the defaults of the DFT code.", "The remaining notes are on the crystal's structure and ground state.", "In its magnetic order, a distortion strains the crystal by up to 1.2% and shifts atoms by up to 0.08 Å, which is averaged out in the structure that is given."]}, "run_times": {"this_property": ["r²SCAN single point (24 atoms, 128 k-points, spin-polarised): 35 s on 16 vCPUs (Intel Xeon).", "NumPy and SciPy, dipolar sum over the spin density: 8 s on 16 vCPUs (Intel Xeon).", "r²SCAN single point with force-theorem magnetic anisotropy, continued from the converged state (24 atoms, 128 k-points, 1,024-point k-mesh for the non-self-consistent bands, spin-polarised): 11 min on 16 vCPUs (Intel Xeon).", "Together these used 3.2 vCPU-hours."]}}